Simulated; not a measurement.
{"material": "C2/c LuNbO₄(110) on Fm-3m CsH(100)", "family": "junctions of semiconductors and insulators", "design": {"substrate": "CsH", "film": "LuNbO4", "fit": 1}, "method": "One abrupt interface between two stoichiometric slabs in vacuum, at 0 K, with the film strained to the substrate. Indices are on the axes of each space group's standard setting. Each crystal was relaxed beforehand in r²SCAN+rVV10 in VASP. The learned potential PET-MAD ranked its faces and endings, and with D3 chose the arrangement, and but for magnetic metals and some other magnets set the film's thinning and inner displacements and each slab's far face, which DFT holds as they are. r²SCAN+rVV10 in our DFT code (PAW, 480 eV, dipole correction) relaxed up to 6 Å on each side of the interface, and the same atoms of each slab alone, for up to three pairs of endings. The values are those of the pair with the highest work of separation less the cost of its two cuts, which is the potential's less what the bare slabs gain in DFT. Band edges are those of the unstrained bulk crystals in HSE06, plus any spin–orbit shift from r²SCAN in VASP, lined up by the atoms' potentials in each slab's middle, and followed to the interface along any field there.", "check_against_measurements": {"summary": "The valence offsets were compared with published measurements on 103 pairs, whatever face was measured, and the conduction offsets on 40, many of them derived from measured gaps. They were 0.91 and 0.93 eV off (root mean square). Half of the valence offsets were within 0.38 eV, but 19 missed by over 1 eV, and the worst by 3.9 eV. Sorted afterwards, those with a face that is said to be made neutral by a partly filled plane, or with a warning of a field, did no better than predicting no change, and those with a gap of over 6 eV were about 1.2 eV off. The work and the dipole are unchecked. About a fifth of the library was added after this comparison: most of its magnets, ordered alloys and semimetals, every crystal of over 24 atoms, and those with Pr, Nd or a noble gas.", "properties": {"valence offset": {"bar": "missed, with a mean error in a change of 0.92 eV, against a bar of 0.35 and 1.76 for predicting no change", "least_change_taken_as_resolved": "0.95 eV"}, "conduction offset": {"bar": "missed, with a mean error in a change of 0.70 eV, against a bar of 0.35 and 1.42 for predicting no change", "least_change_taken_as_resolved": "0.95 eV"}}}, "known_limit": "Where our DFT code holds a lanthanide's 4f shell in the core, it uses pslibrary's PAW files with an added f projector. That projector was set by agreement with VASP, so a repeat in VASP isn't wholly independent. Our DFT code often warns that a k-mesh, which is shifted off Γ, lacks the crystal's symmetry. For 107 bulk crystals with that warning, the HSE06 gaps were within 0.1 eV of VASP's. Its effect on the slabs is untested.", "warnings": ["The 4f electrons of Lu are held in the core, as for a trivalent atom, by pslibrary's PAW files with an added f projector that was set by agreement with VASP.", "Nothing tests how far the two crystals would react in time, or whether this interface could be grown. Other faces, endings or oxygen contents can give very different values."], "caution": "Some of these results are doubtful; see the notes after them.", "substrate": {"formula": "CsH", "space_group": "Fm-3m", "lattice_lengths_A": [6.315, 6.315, 6.315], "face": "(100)", "cells_in_the_ending": 1, "outer_planes_before_relaxing": "CsH, CsH at 3.2 Å", "on_the_relaxed_bare_face": "each element's outermost atom lies at a depth of 0.0 Å for Cs and 0.1 Å for H", "hse06_gap_eV": 3.22, "r2scan_rvv10_gap_without_spin_orbit_coupling_eV": 2.56, "spin_orbit_coupling_included": true, "bare_ionisation_energy_eV": 3.58, "bare_electron_affinity_eV": 0.36}, "film": {"formula": "LuNbO4", "space_group": "C2/c", "lattice_lengths_A": [6.954, 10.71, 5.019], "face": "(110)", "cells_in_the_ending": 1, "outer_planes_before_relaxing": "LuO, O₂ at 0.6 Å, Nb at 1.3 Å, O at 1.6 Å", "on_the_relaxed_bare_face": "each element's outermost atom lies at a depth of 0.0 Å for O, 0.5 Å for Lu and 1.2 Å for Nb", "note": "The lattice lengths are the unstrained crystal's, and the bare levels the strained film's.", "hse06_gap_eV": 5.2, "r2scan_rvv10_gap_without_spin_orbit_coupling_eV": 4.1, "spin_orbit_coupling_included": true, "bare_ionisation_energy_eV": 6.51, "bare_electron_affinity_eV": 1.3}, "fit": "2 cells of LuNbO₄(110) on 3 of CsH(100), with [1-10] along [001], in 59.8 Å² and 132 atoms; the film is strained by +3.0% and −2.6% in the plane and +0.0% along its normal", "values": {"valence_offset_eV": -1.52, "conduction_offset_eV": 0.46, "work_of_separation_J_per_m2": 0.94, "shortest_distance_across_A": 2.1, "interface_dipole_eV": 1.4, "alignment": "straddling (type I), with the lower conduction edge in CsH and the higher valence edge in CsH"}, "standard_errors": {}, "definitions": {"valence_offset_eV": "The film's valence edge less the substrate's.", "conduction_offset_eV": "The film's conduction edge less the substrate's.", "work_of_separation_J_per_m2": "The energy to part the interface into two relaxed slabs, with the film still strained.", "shortest_distance_across_A": "The shortest distance between an atom of the substrate and one of the film.", "interface_dipole_eV": "How far joining raises the film's levels against the substrate's, from where a common vacuum level puts them."}, "search": ["the learned potential PET-MAD, with D3's dispersion, relaxed 32 placings, and has a work of separation of 0.99 J/m² for this one", "CsH ends, before relaxing and in one cell of its face, in CsH, CsH at 3.2 Å", "LuNbO₄ ends, before relaxing and in one cell of its face, in LuO, O₂ at 0.6 Å, Nb at 1.3 Å, O at 1.6 Å"], "other_endings": [], "bonding": "shortest distance across 2.10 Å (Lu–H, the film's atom first); contacts within 1.17 times their covalent radii and 0.7 Å of both atoms' shortest: Lu–H 3.3 per nm² at 2.10–2.15 Å, O–Cs 10.0 per nm² at 2.89–3.22 Å", "structure": {"cell_A": [[4.465, 4.465, 0.0], [-8.93, 4.465, 0.0], [0.0, 0.0, 50.4]], "symbols": "Cs H Cs H Cs H Cs H Cs H Cs H Cs H Cs H Cs H Cs H Cs H Cs H Cs H Cs H Cs H Cs H Cs H Cs H O Lu O O Nb O O Nb O O Lu O O Lu O O Nb O O Nb O O Lu O O Lu O O Nb O O Nb O O Lu O O Lu O O Nb O O Nb O O Lu O O Lu O O Nb O O Nb O O Lu O O Lu O O Nb O O Nb O O Lu O O Lu O O Nb O O Nb O O Lu O O Lu O O Nb O O Nb O O Lu O", "substrate_atoms": 36, "positions_from_the_learned_potential_A": [[-2.23, 6.7, 7.16], [-4.47, 8.92, 7.22], [-4.45, 4.47, 10.31], [-2.24, 6.7, 10.3], [-2.23, 6.7, 13.48], [-4.47, 4.47, 13.48], [-4.47, 4.47, 16.63], [-2.23, 6.7, 16.63], [-2.19, 6.81, 20.14], [-4.29, 4.43, 19.82], [-4.17, 4.61, 23.47], [-2.68, 7.68, 23.67], [-6.7, 6.7, 7.16], [-0.01, 4.46, 7.22], [-8.92, 4.47, 10.31], [2.22, 2.23, 10.3], [2.23, 2.23, 13.48], [0.0, 0.0, 13.48], [0.0, 0.0, 16.63], [-6.7, 6.7, 16.63], [-6.74, 6.47, 19.6], [-4.62, 8.77, 19.66], [3.88, 4.19, 22.7], [-6.82, 6.13, 22.37], [-2.23, 2.23, 7.16], [-4.47, 4.46, 7.22], [0.01, 4.47, 10.31], [-2.24, 2.23, 10.3], [-2.23, 2.23, 13.48], [-0.0, 4.47, 13.48], [-0.0, 4.47, 16.63], [-2.23, 2.23, 16.63], [-2.3, 2.12, 19.79], [-0.1, 4.37, 19.95], [0.07, 3.51, 23.34], [-2.76, 1.62, 23.63], [-2.35, 2.4, 43.24], [2.68, 4.74, 42.72], [1.11, 3.21, 42.65], [-0.93, 4.92, 42.29], [-7.24, 5.95, 42.03], [-0.06, 0.87, 41.6], [1.79, 5.24, 40.95], [0.1, 4.44, 40.76], [-1.78, 3.33, 40.4], [0.68, 2.84, 39.88], [-0.96, 1.31, 39.54], [-0.61, 5.63, 39.53], [1.89, 4.81, 38.31], [2.21, 2.48, 38.31], [0.52, 0.95, 37.92], [-1.46, 2.64, 37.61], [1.04, 5.96, 37.14], [-0.6, 5.19, 36.8], [1.24, 3.05, 36.4], [-0.39, 2.27, 36.05], [2.11, 5.6, 35.58], [0.14, 0.58, 35.28], [2.89, 3.53, 34.89], [-1.17, 3.42, 34.82], [1.23, 2.59, 33.73], [-2.83, 2.48, 33.66], [-0.07, 5.42, 33.27], [2.42, 4.88, 32.97], [0.45, 3.74, 32.5], [-1.19, 2.97, 32.16], [0.66, 0.83, 31.76], [3.49, 4.52, 31.41], [1.52, 3.37, 30.94], [-0.44, 5.06, 30.64], [-2.16, 3.54, 30.25], [-1.8, 1.2, 30.22], [-3.8, 2.6, 29.04], [1.04, 4.71, 29.01], [-0.66, 3.2, 28.62], [1.82, 2.68, 28.17], [-0.06, 1.56, 27.79], [2.75, 5.2, 27.57], [0.15, 5.17, 26.98], [-1.6, 4.51, 26.68], [0.97, 1.1, 26.24], [-1.04, 2.82, 25.94], [-2.67, 1.37, 25.78], [2.37, 3.58, 25.29], [-6.82, 4.63, 43.24], [-1.79, 6.97, 42.72], [-3.35, 5.44, 42.65], [-5.4, 7.15, 42.29], [-2.78, 3.72, 42.03], [-4.53, 3.1, 41.6], [-2.67, 7.47, 40.95], [-4.37, 6.67, 40.76], [-6.24, 5.56, 40.4], [-3.78, 5.07, 39.88], [-5.42, 3.54, 39.54], [-5.07, 7.87, 39.53], [-2.58, 7.05, 38.31], [-2.25, 4.72, 38.31], [-3.95, 3.18, 37.92], [-5.92, 4.87, 37.61], [-3.42, 8.19, 37.14], [-5.07, 7.42, 36.8], [-3.22, 5.28, 36.4], [-4.86, 4.51, 36.05], [-2.35, 7.83, 35.58], [-4.33, 2.81, 35.28], [-1.58, 5.77, 34.89], [-5.64, 5.66, 34.82], [-3.23, 4.82, 33.73], [-7.29, 4.71, 33.66], [-4.53, 7.66, 33.27], [-2.04, 7.11, 32.97], [-4.01, 5.97, 32.5], [-5.65, 5.2, 32.16], [-3.81, 3.06, 31.76], [-0.98, 6.75, 31.41], [-2.94, 5.61, 30.94], [-4.91, 7.3, 30.63], [-6.62, 5.77, 30.25], [-6.27, 3.43, 30.21], [-8.25, 4.83, 29.01], [-3.44, 6.94, 29.0], [-5.13, 5.43, 28.64], [-2.66, 4.91, 28.25], [-4.55, 3.79, 27.84], [-1.73, 7.41, 27.57], [-4.35, 7.38, 26.92], [-6.1, 6.77, 26.56], [-3.49, 3.36, 26.3], [-5.53, 5.05, 25.92], [-2.65, 7.99, 25.75], [-2.06, 5.7, 25.37]], "relaxed_positions_A": [[-2.23, 6.7, 7.16], [-4.47, 8.92, 7.22], [-4.45, 4.47, 10.31], [-2.24, 6.7, 10.3], [-2.23, 6.7, 13.48], [-4.47, 4.47, 13.48], [-4.47, 4.47, 16.63], [-2.23, 6.7, 16.63], [-2.21, 6.84, 20.15], [-4.32, 4.47, 19.85], [-4.14, 4.64, 23.42], [-2.76, 7.69, 23.68], [-6.7, 6.7, 7.16], [-0.01, 4.46, 7.22], [-8.92, 4.47, 10.31], [2.22, 2.23, 10.3], [2.23, 2.23, 13.48], [0.0, 0.0, 13.48], [0.0, 0.0, 16.63], [-6.7, 6.7, 16.63], [-6.75, 6.53, 19.6], [-4.61, 8.84, 19.67], [3.82, 4.22, 22.64], [-6.75, 6.14, 22.44], [-2.23, 2.23, 7.16], [-4.47, 4.46, 7.22], [0.01, 4.47, 10.31], [-2.24, 2.23, 10.3], [-2.23, 2.23, 13.48], [0.0, 4.47, 13.48], [0.0, 4.47, 16.63], [-2.23, 2.23, 16.63], [-2.31, 2.19, 19.75], [-0.08, 4.41, 20.02], [0.08, 3.47, 23.35], [-2.77, 1.63, 23.66], [-2.34, 2.39, 43.19], [2.69, 4.74, 42.66], [1.12, 3.21, 42.59], [-0.92, 4.91, 42.23], [-7.23, 5.95, 41.97], [-0.05, 0.87, 41.54], [1.81, 5.24, 40.89], [0.11, 4.43, 40.7], [-1.77, 3.33, 40.34], [0.7, 2.83, 39.83], [-0.95, 1.31, 39.48], [-0.6, 5.63, 39.47], [1.9, 4.81, 38.25], [2.22, 2.48, 38.26], [0.53, 0.95, 37.86], [-1.44, 2.64, 37.55], [1.05, 5.96, 37.08], [-0.59, 5.19, 36.74], [1.26, 3.05, 36.34], [-0.38, 2.27, 35.99], [2.13, 5.59, 35.52], [0.15, 0.58, 35.23], [2.9, 3.53, 34.83], [-1.16, 3.42, 34.77], [1.25, 2.59, 33.67], [-2.81, 2.47, 33.61], [-0.06, 5.42, 33.22], [2.43, 4.88, 32.91], [0.47, 3.74, 32.44], [-1.18, 2.97, 32.1], [0.67, 0.83, 31.7], [3.5, 4.52, 31.35], [1.54, 3.37, 30.88], [-0.44, 5.05, 30.59], [-2.16, 3.54, 30.2], [-1.8, 1.2, 30.17], [-3.79, 2.58, 29.02], [1.05, 4.7, 28.98], [-0.65, 3.2, 28.62], [1.82, 2.68, 28.18], [-0.07, 1.56, 27.78], [2.75, 5.18, 27.57], [0.17, 5.15, 26.97], [-1.6, 4.5, 26.69], [0.98, 1.1, 26.24], [-1.03, 2.79, 25.98], [-2.66, 1.38, 25.8], [2.37, 3.58, 25.32], [-6.81, 4.63, 43.19], [-1.77, 6.97, 42.66], [-3.34, 5.44, 42.59], [-5.39, 7.15, 42.23], [-2.76, 3.72, 41.97], [-4.51, 3.1, 41.54], [-2.66, 7.47, 40.89], [-4.35, 6.67, 40.7], [-6.23, 5.56, 40.34], [-3.77, 5.07, 39.83], [-5.41, 3.54, 39.48], [-5.06, 7.86, 39.47], [-2.57, 7.04, 38.25], [-2.24, 4.71, 38.26], [-3.93, 3.18, 37.86], [-5.91, 4.87, 37.55], [-3.41, 8.19, 37.08], [-5.05, 7.42, 36.74], [-3.21, 5.28, 36.34], [-4.84, 4.5, 35.99], [-2.34, 7.83, 35.52], [-4.31, 2.81, 35.23], [-1.56, 5.76, 34.83], [-5.63, 5.66, 34.77], [-3.22, 4.82, 33.67], [-7.28, 4.71, 33.61], [-4.52, 7.65, 33.22], [-2.03, 7.11, 32.91], [-4.0, 5.97, 32.44], [-5.64, 5.2, 32.1], [-3.8, 3.06, 31.7], [-0.97, 6.75, 31.35], [-2.93, 5.6, 30.88], [-4.91, 7.29, 30.58], [-6.62, 5.77, 30.2], [-6.26, 3.43, 30.16], [-8.24, 4.82, 28.99], [-3.43, 6.94, 28.97], [-5.12, 5.43, 28.62], [-2.65, 4.91, 28.26], [-4.56, 3.79, 27.82], [-1.73, 7.4, 27.55], [-4.33, 7.36, 26.91], [-6.1, 6.76, 26.57], [-3.47, 3.35, 26.3], [-5.52, 5.03, 25.93], [-2.65, 8.01, 25.75], [-2.05, 5.69, 25.39]], "largest_force_eV_per_A": 0.078}, "notes_on_the_results": {"warnings": ["The joined cell has rearranged, moving an atom of H in CsH by 1.3 Å, and another search could end elsewhere."]}, "run_times": ["structure search with the learned potential PET-MAD and D3 (132 atoms): 344 s on 16 vCPUs (AMD EPYC).", "r²SCAN+rVV10 potentials and edges of a bulk crystal in our DFT code (2 atoms): 3 s on 16 vCPUs (AMD EPYC).", "HSE06 band edges of a bulk crystal in our DFT code (2 atoms): 4 s on 16 vCPUs (AMD EPYC).", "r²SCAN+rVV10 potentials and edges of a bulk crystal in our DFT code (12 atoms): 8 s on 16 vCPUs (AMD EPYC).", "HSE06 band edges of a bulk crystal in our DFT code (12 atoms): 42 s on 16 vCPUs (AMD EPYC).", "r²SCAN+rVV10 relaxation of a slab in our DFT code, 2 runs (96 to 132 atoms): 673 to 1,975 s each on 16 vCPUs (Intel Xeon).", "r²SCAN+rVV10 single point of a slab in our DFT code, 2 runs (96 to 132 atoms): 258 to 541 s each on 16 vCPUs (Intel Xeon).", "r²SCAN+rVV10 relaxation of a slab in our DFT code (36 atoms): 18 s on 16 vCPUs (AMD EPYC).", "r²SCAN+rVV10 single point of a slab in our DFT code (36 atoms): 15 s on 16 vCPUs (AMD EPYC)."]}